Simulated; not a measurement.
{"series": "Local modes of B_C–B_Si(0) across hosts", "what_changes": "the host", "about": "These values are gathered from the members' own records, and the series may have further members that aren't given here. A pair of members is compared in the methods that have both. The methods disagree on it if two put it in opposite orders, each by more than any stated margin, and it's otherwise too close to tell if one is within that margin. Signs are counted likewise. A percentage is null where the mean size is within the margin. Agreement between methods doesn't show that they're right.", "quantities": [{"quantity": "the harmonic wavenumber of the highest local vibrational mode of the defect's light atoms and their neighbours, in cm⁻¹", "methods_and_checks": ["Plane-wave PAW DFT in VASP, by finite displacements, in cells of 64 to 224 sites. Each method relaxes the defect itself, on one fixed lattice. A mode counts as local only outside the host's phonon bands, so a defect with none may still vibrate faster than one whose mode lies in a gap between them. Another method's value is for the mode that is highest in r²SCAN, though it may not be that method's own highest. It's r²SCAN's value times their ratio, which may be from a smaller cell or fewer k-points. A small v is a vacancy. For modes of heavier atoms, r²SCAN passed a check against 45 measured lines in semiconductors, with none in an oxide. It found no mode for one. Its harmonic values of the rest were 2.0% off on average and 9% at worst, and its changes between defects in one host were 8% off, with the right sign in 269 of the 270 that were over 3%. HSE06 was about 2% off, and PBEsol and RPBE 3 to 4% too low."], "members": [{"member": "3C-SiC", "note": "In r²SCAN it lies in the gap between the host's phonon bands, from 644 to 743 cm⁻¹. It's mostly a motion of the atoms about the light ones.", "r²SCAN": 671.0, "HSE06": 674.0, "PBEsol": 660.0, "RPBE": 665.0}, {"member": "4H-SiC", "note": "In r²SCAN it lies in the gap between the host's phonon bands, from 627 to 740 cm⁻¹. It's mostly a motion of the atoms about the light ones.", "r²SCAN": 691.0, "HSE06": 696.0, "PBEsol": 678.0, "RPBE": 684.0}], "agreement": {"margin": 10.0, "all methods": {"on_each_member's_sign": {"agree": 2, "disagree": 0}, "on_each_pair's_order": {"agree": 1, "disagree": 0}}, "HSE06 against r²SCAN": {"on_each_member's_sign": {"agree": 2, "disagree": 0}, "on_each_pair's_order": {"agree": 1, "disagree": 0}, "mean_difference": 4.0, "mean_absolute_difference_as_percent_of_the_mean_size": 0.6, "mean_absolute_difference_in_changes_between_members_as_percent_of_their_mean_size": 10.0}, "PBEsol against r²SCAN": {"on_each_member's_sign": {"agree": 2, "disagree": 0}, "on_each_pair's_order": {"agree": 1, "disagree": 0}, "mean_difference": -12.0, "mean_absolute_difference_as_percent_of_the_mean_size": 1.8, "mean_absolute_difference_in_changes_between_members_as_percent_of_their_mean_size": 10.0}, "RPBE against r²SCAN": {"on_each_member's_sign": {"agree": 2, "disagree": 0}, "on_each_pair's_order": {"agree": 1, "disagree": 0}, "mean_difference": -6.5, "mean_absolute_difference_as_percent_of_the_mean_size": 1.0, "mean_absolute_difference_in_changes_between_members_as_percent_of_their_mean_size": 5.0}}}]}